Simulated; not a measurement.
{"reaction": "MoBr4 + (CH3)2NNH2 → Mo(CH3N(CH3)NH)Br3 + HBr", "what": "Protolysis in the gas: the CH3N(CH3)NH of (CH3)2NNH2 takes the place of Br on Mo, and that leaves with its H.", "about": "One reaction of two uncharged molecules in the gas. The first is a precursor for atomic layer or chemical vapour deposition, a fragment of one or the product of its earlier exchanges, and the other a co-reactant, etchant, by-product or radical that it may meet. Such reactions run where doses overlap, and are only analogues of those on a surface. The reaction was listed by rule, so the same pair may react faster in another way, and its molecules may never have been made. Each is taken as a monomer, though some, such as BH3 and many of Al's, dimerise. Formulas show which atoms are joined, and no multiple bonds.", "method": {"program": "PySCF 2.15.1, in Gaussian basis sets with density fitting. Elements beyond Kr have scalar-relativistic core potentials, and lighter ones no relativity.", "search": "The learned potential OrbMol-v2 searched each molecule's shapes, conformers and spins. It sought the path from random guesses with the bonds half made, and by drawing the free molecules together, and followed each saddle down on both sides. Isomers of one complex are taken to interconvert freely.", "structures": "The lowest few forms of each molecule and the lowest path's saddles were relaxed in ωB97X-D3(BJ), in def2-TZVP with def2-SVP on C and H. So were that path's intermediates, and the reactants' complex and the deepest one where the potential binds them by over 34 kJ/mol, in one whole spin. That functional also gave the harmonic vibrations (by finite differences), the dipoles, the Mayer bond orders and the Hirshfeld charges, whose free atoms are spherical, spin-restricted Hartree–Fock ones.", "energies": "Single points on those structures in def2-TZVPD, with no counterpoise correction. ωB97M-V is the main method, and each molecule has the spin that is lowest in it. Open shells are unrestricted, and so is a singlet saddle, pair's complex or molecule with a partly filled d shell, where ωB97X-D3(BJ) finds that lower. Those states were tested for stability only in that functional, from which the others start. The d⁰ molecules of Cr, Ru and Os were tested too, unless a doubt says otherwise, but are taken as open shells only where all four functionals prefer that by 8 kJ/mol or more, since exact exchange favours it. Other singlet molecules are restricted and untested. r²SCAN has no exact exchange, and usually puts barriers too low. Spin–orbit coupling is left out, but for the levels of free O, OH and halogen atoms, which are from separate first-order PBE0 runs in our DFT code.", "thermal_terms": "Ideal gases at 1 bar, of rigid rotors with unscaled harmonic vibrations, each in one conformer. The entropy of modes under about 100 cm⁻¹ is damped by Grimme's formula. All the methods share these terms.", "rates": "Transition-state theory from the free reactants over each saddle, with Eckart's tunnelling. That is in series with their meeting, as hard spheres 5 Å across, and with the products' parting, by detailed balance with such a meeting (or for a single product, with its falling apart at kT/h). They're forward rates, in the limit of high pressure, with any complex in a steady state. An error of 10 kJ/mol changes one eightfold at 300 °C. The shared entropies' error can be tenfold too, and isn't in the spread."}, "known_errors": ["Against measurements on small molecules, ωB97M-V missed three of our five marks. Its reaction enthalpies are off by 7 kJ/mol on average (8%) in 27 cases with no transition metal, which passed, and by 20 (24%) in 14 with one, which missed. Its 16 rates of abstraction are off threefold on average, which passed. Its 12 other rates are off twentyfold, and their changes between like cases by 106%, which missed. The worst are its only two of transition metals: Ti(NMe2)4 with NH3 is ten million times too slow, for no known reason, and Fe(CO)4 with H2, which changes spin, 20,000 times too fast. Its 20 activation energies are off by 7 kJ/mol (42%), which missed. In that order CCSD(T), which lacks that Ti case, is off by 6%, 16%, elevenfold, eightfold and 21%. Four more cases have no calculated rate. Nearly all the rates are of silanes and germanes, and none is of Mo, W, Ru, Rh or Ir, nor of an exchange between centres, a silylation, an addition to an oxo or a transfer of O.", "In 47 random cases with a rate, most of them small, a separate search from other random starts gave one over ten times higher in 1 (2%), by 300,000 times, and over ten times lower in 2.", "DFT refines only the potential's lowest saddle for a stage, unless that fails. "], "molecules": {"MoBr4": {"spin": "triplet", "other_spins_over_it_kJ_mol": {"singlet, as one determinant that mixes spins (⟨S²⟩ is 1.00 in ωB97M-V), so the pure spin's gap can be twice this": {"ωB97M-V": 33.7, "PW6B95-D3(BJ)": 31.6, "PBE0-D3(BJ)": 34.6, "r²SCAN-D4": 41.5}}, "reacting_bonds": ["Mo–Br 2.36 Å, order 1.17"], "charges_e": ["Mo +0.49"], "dipole_D": 0.0, "symmetry_number": 12}, "(CH3)2NNH2": {"spin": "singlet", "reacting_bonds": ["H–N 1.01 Å, order 0.99"], "dipole_D": 1.7, "symmetry_number": 1}, "Mo(CH3N(CH3)NH)Br3": {"spin": "triplet", "other_spins_over_it_kJ_mol": {"singlet, as one determinant that mixes spins (⟨S²⟩ is 0.93 in ωB97M-V), so the pure spin's gap can be twice this": {"ωB97M-V": 32.9, "PW6B95-D3(BJ)": 30.9, "PBE0-D3(BJ)": 33.8, "r²SCAN-D4": 39.1}}, "reacting_bonds": ["Mo–N 1.91 Å, order 1.04; summed over that group's 2 donor atoms, 1.42"], "charges_e": ["Mo +0.52"], "dipole_D": 7.29, "symmetry_number": 1}, "HBr": {"spin": "singlet", "reacting_bonds": ["H–Br 1.42 Å, order 0.99"], "dipole_D": 0.95, "symmetry_number": 1}}, "reaction_enthalpy_at_298_K_kJ_mol": {"ωB97M-V": -24.3, "PW6B95-D3(BJ)": -12.0, "PBE0-D3(BJ)": -13.9, "r²SCAN-D4": -9.3, "range": "15.0 kJ/mol, 101% of their mean size", "signs": "agree"}, "of_which_zero_point_kJ_mol": -12.3, "reaction_entropy_at_298_K_J_mol_K": -16.8, "ωB97M-V_reaction_free_energy_at_1_bar_kJ_mol": {"100 °C": -18.1, "200 °C": -16.8, "300 °C": -15.8, "400 °C": -14.9}, "paths": [{"whole_spin": "triplet", "tries": 128, "path": "The lowest found. A lower one may exist.", "stages": [{"imaginary_mode_cm-1": "247i", "enthalpy_over_the_free_reactants_at_298_K_kJ_mol": {"ωB97M-V": -22.3, "PW6B95-D3(BJ)": -13.5, "PBE0-D3(BJ)": -18.7, "r²SCAN-D4": -10.8, "range": "11.5 kJ/mol, 70% of their mean size", "signs": "agree"}, "of_which_zero_point_kJ_mol": -6.6, "entropy_at_298_K_J_mol_K": -180.9, "parting": ["Mo–Br 2.84 Å, order 0.44", "H–N 1.72 Å, order 0.07"], "forming": ["Mo–N 2.03 Å, order 0.84; summed over that group's 2 donor atoms, 1.30", "H–Br 1.49 Å, order 0.82"], "charge_on_the_first_reactants_atoms_e": -0.22, "spin_on_them": 1.95, "structure_Å": "Mo 0.00 0.00 0.00; Br 1.07 -1.69 1.39; Br -1.42 1.82 -1.66; Br 2.05 0.81 -1.04; Br -1.55 -1.64 -0.90; C 0.42 2.89 1.20; H 0.14 3.10 0.16; H 1.50 3.04 1.31; H -0.13 3.56 1.88; N 0.12 1.49 1.54; C 0.55 1.17 2.91; H 0.14 1.93 3.60; H 0.22 0.17 3.18; H 1.65 1.19 2.94; N -1.21 1.09 1.22; H -1.81 1.80 -0.23; H -1.63 0.60 2.00"}], "lowest_complexes_found": [{"what": "the reactants' complex", "enthalpy_over_the_free_reactants_at_298_K_kJ_mol": {"ωB97M-V": -107.7, "PW6B95-D3(BJ)": -96.7, "PBE0-D3(BJ)": -101.9, "r²SCAN-D4": -89.3, "range": "18.4 kJ/mol, 19% of their mean size", "signs": "agree"}, "entropy_at_298_K_J_mol_K": -178.0, "parting": ["Mo–Br 2.52 Å, order 0.91", "H–N 1.02 Å, order 0.91"], "forming": ["Mo–N 2.13 Å, order 0.54; summed over that group's 2 donor atoms, 0.91", "H–Br 2.98 Å, order 0.00"], "charge_on_the_first_reactants_atoms_e": -0.47, "spin_on_them": 1.96}]}], "rates": {"°C": [100, 200, 300, 400], "log10_rate_constant_cm3_per_molecule_and_s": {"ωB97M-V": [-12.7, -13.2, -13.4, -13.6], "PW6B95-D3(BJ)": [-14.0, -14.2, -14.2, -14.2], "PBE0-D3(BJ)": [-13.3, -13.6, -13.8, -13.8], "r²SCAN-D4": [-14.4, -14.5, -14.5, -14.5], "range": [1.7, 1.3, 1.1, 0.9]}, "ωB97M-V_log10_chance_per_collision": [-3.2, -3.7, -4.0, -4.2], "ωB97M-V_limited_at_300_°C_by": "a saddle", "ωB97M-V_tunnelling_factor_at_the_highest_saddle": [1.0, 1.0, 1.0, 1.0]}, "doubts": ["Some of these results are doubtful; see the notes after them."], "notes_on_the_results": {"doubts": ["Its highest saddle lies below the free reactants in electronic energy, where transition-state theory overstates the rate. No barrier was sought on the way into the complex before it."]}, "run_times": ["search over shapes, conformers and spins, with the learned potential OrbMol-v2, 4 runs (2 to 15 atoms): 14 to 71 s each on 4 vCPUs (AMD EPYC, Intel Xeon).", "ωB97X-D3(BJ) relaxations and vibrations, and single points in four functionals, in PySCF, 2 runs (5 to 15 atoms): 6,673 to 6,807 s each on 16 vCPUs (AMD EPYC, Intel Xeon).", "ωB97X-D3(BJ) relaxations and vibrations, and single points in four functionals, in PySCF, 2 runs (2 to 12 atoms): 10 to 291 s each on 4 vCPUs (AMD EPYC).", "search for a reaction's path, with the learned potential OrbMol-v2, 2 runs (17 atoms): 446 to 468 s each on 16 vCPUs (AMD EPYC).", "ωB97X-D3(BJ) saddle search and vibrations, and single points in four functionals, in PySCF (17 atoms): 5,099 s on 16 vCPUs (AMD EPYC).", "ωB97X-D3(BJ) relaxation of a complex, its vibrations, and single points in four functionals, in PySCF (17 atoms): 5,688 s on 16 vCPUs (AMD EPYC)."]}